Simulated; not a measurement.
{"subject": "Diffusion of H as an interstitial along the coincidence interface of Pnma NiSi(010) with two sheets of graphene", "series": ["Interstitials diffusing along the coincidence interface of Pnma NiSi(010) with two sheets of graphene, in which the moving element changes", "Diffusion of H as an interstitial along interfaces of NiSi (MnP type), in which the liner or cap changes"], "method": "Plane-wave PAW r²SCAN+rVV10, at a cutoff of 510 eV, with no spin–orbit coupling, zero-point energy, tunnelling or entropy. The periodic cell has 214 sites and one defect, 7.5 Å from its images. Its size is fixed, as are the atoms at its second interface, 15.1 Å away through the NiSi and 6.9 Å on the other side. The sheets were kept from sliding as a whole. The perfect crystal's cell has 96 sites, and meshes that are about as dense. A learned potential proposed the defect's forms and the hops between them, some of several atoms at once, from 4.5 Å into the NiSi, where heights are negative, to 1.0 Å beyond the interface. The guest wasn't tried on the sites of the C or inside that, where it may lie lower. An optimiser of ours then relaxed on r²SCAN+rVV10's forces the forms that might be lowest, and the forms and saddles of the lowest routes, aiming at 0.03 eV/Å, on 3 k-points and with a Gaussian smearing of 0.25 eV. Those runs had no spin. Hops in which atoms pass from site to site in a ring round the cell, or that take an antisite about half its width from the rest of the defect, were left out. Each relaxed hop was traced from end to end, in steps that move no atom by more than about 0.7 Å, so a short one may have no points but its ends and its top. No frequencies were calculated. Each energy is a single point on 24 k-points, with a search for lower electronic states, extrapolated from a smearing of 0.15 eV. There the program solves a few k-points and interpolates to the rest, and the search's trials take a coarser mesh. The other methods are such single points on r²SCAN+rVV10's deciding structures, on 24 k-points, scaled to their own volume of NiSi: rev-vdW-DF2 (480 eV, lengths × 1.009) and RPBE+D4 (480 eV, lengths × 0.9953). Lengths, charges and moments are r²SCAN+rVV10's. A route is a chain of hops that carries H on without end, at least partly along the named direction, and its migration barrier is its highest point over that defect's lowest form. Each migration barrier counts from the lowest state in its own cell, so where the interface binds the mover it can have a higher one than the crystal and still carry more.", "known_errors": "In random cases without a gap, a second search, twice as hard and on another potential, changed the easiest direction's value by 0.03 eV on average (2% of the mean value), and by over 0.1 eV in 4 of 32, and the other direction's by 0.02 eV on average (1% of the mean value), and by over 0.1 eV in 3 of 32. In tests, mostly of metals' grain boundaries, a new search in a cell of about twice the area changed the easiest direction's value by 0.15 eV on average (8% of the mean value), and by over 0.1 eV in 7 of 12, and the other direction's by 0.13 eV on average (6% of the mean value), and by over 0.1 eV in 3 of 11. One ordered boundary or interface at 0 K isn't a real one, which is more disordered and has many routes.", "lab_check": "This sort missed its lab check, of activation energies along wires' interfaces. Differences between liners or caps were off by 0.39 eV, or 128% of their measured size. Real liners and caps are often amorphous, and ours are crystals.", "clean_interface": {"method": "r²SCAN+rVV10", "surface_cells_of_wire_and_partner": [4, 21], "angle_between_their_shortest_lattice_vectors_deg": 12.6, "wire_strain_percent": 0, "partner_principal_strains_percent": [2.4, 1.0], "wire_thickness_A": 15.1, "partner_thickness_A": 6.9, "wire_atoms_in_a_full_layer": 16, "wire_atoms_added_at_the_interface": 2, "wires_outer_layers": [{"atoms": 18, "spacing_from_the_partners_first_layer_A": 3.51}], "pairs_across_the_interface": {"Ni-C": {"shortest_A": 3.1}, "Si-C": {"shortest_A": 3.19}}, "work_of_separation_J_m2": 0.41, "parted_face": "The faces keep the interface's own arrangement or number of atoms, so they aren't both perfect.", "work_of_adhesion_against_a_perfect_face_J_m2": 0.42, "work_of_parting_one_layer_within_the_wire_J_m2": 3.27, "found_by": "learned potentials' searches over translations and the number of the wire's formula units, with the lowest forms relaxed in r²SCAN+rVV10. The orientation and termination were chosen, and the interface was kept sharp."}, "in_the_perfect_crystal": [{"defect": "H as an interstitial", "searched": {"PET-MAD": {"starts": 45, "forms": 7, "paths": 71}, "r²SCAN+rVV10": {"forms": 1, "paths": 1, "further_tops_looked_at": 3}}, "forms": [{"form": "A", "H": {"neighbours_A": {"Ni": [1.66, 1.73, 1.74], "Si": [1.9, 1.99]}, "next_atom_beyond_those_A": 2.54, "Voronoi_volume_A3": 7.3, "Bader_charge_e": -0.29}, "over_the_lowest_form_eV": {"r²SCAN+rVV10": 0.0}}], "main_hops": [{"hop": 1, "between_forms": ["A", "A"], "atoms_that_move_A": [["H", 2.07]], "H_at_the_top": {"neighbours_A": {"Ni": [1.52, 1.52]}, "next_atom_beyond_those_A": 1.85, "Voronoi_volume_A3": 7.9, "Bader_charge_e": -0.35}, "top_over_its_two_ends_eV": {"r²SCAN+rVV10": [0.28, 0.28]}, "top_over_the_lowest_form_eV": {"r²SCAN+rVV10": 0.28}}], "lowest_route_in_any_direction": {"hops_in_a_repeat": 2, "repeat_A": 3.34, "highest_hop": 1, "migration_barrier_eV": {"r²SCAN+rVV10": 0.28, "rev-vdW-DF2": 0.25, "RPBE+D4": 0.37}}}], "at_the_interface": [{"defect": "H as an interstitial", "searched": {"PET-MAD": {"starts": 224, "forms": 71, "paths": 269}, "r²SCAN+rVV10": {"forms": 8, "paths": 7, "further_tops_looked_at": 28}}, "forms": [{"form": "A", "H": {"height_A": -0.51, "neighbours_A": {"Si": [1.48]}, "next_atom_beyond_those_A": 2.57, "Voronoi_volume_A3": 16.7, "Bader_charge_e": -0.69}, "over_the_lowest_form_eV": {"r²SCAN+rVV10": 0.0}}, {"form": "B", "H": {"height_A": -0.5, "neighbours_A": {"Si": [1.48]}, "next_atom_beyond_those_A": 2.57, "Voronoi_volume_A3": 17.2, "Bader_charge_e": -0.68}, "over_the_lowest_form_eV": {"r²SCAN+rVV10": 0.06}}, {"form": "C", "H": {"height_A": -0.57, "neighbours_A": {"Ni": [1.57, 1.63]}, "next_atom_beyond_those_A": 2.47, "Voronoi_volume_A3": 12.7, "Bader_charge_e": -0.24}, "over_the_lowest_form_eV": {"r²SCAN+rVV10": 0.28}}, {"form": "D", "H": {"height_A": -0.47, "neighbours_A": {"Si": [1.49]}, "next_atom_beyond_those_A": 2.43, "Voronoi_volume_A3": 16.4, "Bader_charge_e": -0.68}, "over_the_lowest_form_eV": {"r²SCAN+rVV10": 0.42}}, {"form": "E", "H": {"height_A": -0.93, "neighbours_A": {"Ni": [1.6, 1.67]}, "next_atom_beyond_those_A": 2.51, "Voronoi_volume_A3": 13.8, "Bader_charge_e": -0.22}, "over_the_lowest_form_eV": {"r²SCAN+rVV10": 0.43}}, {"form": "F", "H": {"height_A": -0.51, "neighbours_A": {"Si": [1.62], "Ni": [1.63]}, "next_atom_beyond_those_A": 2.34, "Voronoi_volume_A3": 14.1, "Bader_charge_e": -0.57}, "over_the_lowest_form_eV": {"r²SCAN+rVV10": 0.45}}, {"form": "G", "H": {"height_A": -0.64, "neighbours_A": {"Si": [1.63], "Ni": [1.7]}, "next_atom_beyond_those_A": 2.6, "Voronoi_volume_A3": 14.6, "Bader_charge_e": -0.54}, "over_the_lowest_form_eV": {"r²SCAN+rVV10": 0.74}}], "main_hops": [{"hop": 1, "between_forms": ["A", "C"], "atoms_that_move_A": [["H", 3.13]], "H_at_the_top": {"height_A": -0.6, "neighbours_A": {"Si": [1.57]}, "next_atom_beyond_those_A": 1.95, "Voronoi_volume_A3": 14.1, "Bader_charge_e": -0.57}, "top_over_its_two_ends_eV": {"r²SCAN+rVV10": [0.75, 0.48]}, "top_over_the_lowest_form_eV": {"r²SCAN+rVV10": 0.75}}, {"hop": 2, "between_forms": ["G", "D"], "atoms_that_move_A": [["H", 1.57]], "H_at_the_top": {"height_A": -0.56, "neighbours_A": {"Si": [1.54]}, "next_atom_beyond_those_A": 2.05, "Voronoi_volume_A3": 15.4, "Bader_charge_e": -0.61}, "top_over_its_two_ends_eV": {"r²SCAN+rVV10": [0.03, 0.35]}, "top_over_the_lowest_form_eV": {"r²SCAN+rVV10": 0.77}}, {"hop": 3, "between_forms": ["E", "G"], "atoms_that_move_A": [["H", 1.95]], "H_at_the_top": {"height_A": -0.63, "neighbours_A": {"Ni": [1.62], "Si": [1.7]}, "next_atom_beyond_those_A": 2.38, "Voronoi_volume_A3": 13.6, "Bader_charge_e": -0.46}, "top_over_its_two_ends_eV": {"r²SCAN+rVV10": [0.35, 0.04]}, "top_over_the_lowest_form_eV": {"r²SCAN+rVV10": 0.78}}, {"hop": 4, "between_forms": ["E", "F"], "atoms_that_move_A": [["H", 2.9]], "H_at_the_top": {"height_A": -0.52, "neighbours_A": {"Si": [1.53]}, "next_atom_beyond_those_A": 2.28, "Voronoi_volume_A3": 14.6, "Bader_charge_e": -0.61}, "top_over_its_two_ends_eV": {"r²SCAN+rVV10": [0.36, 0.34]}, "top_over_the_lowest_form_eV": {"r²SCAN+rVV10": 0.79}}], "lowest_route_along_[100]": {"hops_in_a_repeat": 7, "repeat_A": {"[100]": 5.1, "[00-1]": 5.56}, "highest_hop": 4, "migration_barrier_eV": {"r²SCAN+rVV10": 0.79, "rev-vdW-DF2": 0.74, "RPBE+D4": 0.71}}, "lowest_route_along_[00-1]": {"hops_in_a_repeat": 7, "repeat_A": {"[100]": 5.1, "[00-1]": 5.56}, "highest_hop": 4, "migration_barrier_eV": {"r²SCAN+rVV10": 0.79, "rev-vdW-DF2": 0.74, "RPBE+D4": 0.71}}}], "result": {"in the perfect crystal": {"migration_barrier_eV": {"r²SCAN+rVV10": 0.28, "rev-vdW-DF2": 0.25, "RPBE+D4": 0.37}}, "along [100]": {"migration_barrier_eV": {"r²SCAN+rVV10": 0.79, "rev-vdW-DF2": 0.74, "RPBE+D4": 0.71}}, "along [00-1]": {"migration_barrier_eV": {"r²SCAN+rVV10": 0.79, "rev-vdW-DF2": 0.74, "RPBE+D4": 0.71}}, "segregation_energy_eV_negative_if_bound": {"r²SCAN+rVV10": -1.58, "rev-vdW-DF2": -1.47, "RPBE+D4": -1.37}, "easiest_top_over_the_lowest_state_in_the_perfect_crystal_eV": {"r²SCAN+rVV10": -0.79, "rev-vdW-DF2": -0.73, "RPBE+D4": -0.66}, "easiest_direction_less_the_perfect_crystal_eV": {"r²SCAN+rVV10": 0.51, "rev-vdW-DF2": 0.49, "RPBE+D4": 0.34}, "agreement": "The methods agree on the sign. In r²SCAN+rVV10, rev-vdW-DF2 and RPBE+D4 the migration barrier is higher along the interface. They span 0.17 eV, or 33% of the largest.", "with_the_segregation_energy_counted": {"about": "That difference plus the segregation energy is the change in the activation energy of the flux that this defect carries, while it's dilute and in equilibrium with the perfect crystal. A strongly bound one soon fills its sites, and then gains less. Another defect may carry more.", "easiest_direction_less_the_perfect_crystal_eV": {"r²SCAN+rVV10": -1.08, "rev-vdW-DF2": -0.98, "RPBE+D4": -1.03}, "agreement": "The methods agree on the sign. In r²SCAN+rVV10, rev-vdW-DF2 and RPBE+D4 that flux has a lower activation energy along the interface. They span 0.10 eV, or 9% of the largest."}, "log10_rates": {"about": "The common logarithm of (kT/h) exp(−E/kT), per second, with that migration barrier as E. The prefactor is assumed, and entropies and correlation are left out, so it may be off by a few powers of ten. It's for a defect that is already there.", "at_100_C": {"easiest direction": {"r²SCAN+rVV10": 2.2, "rev-vdW-DF2": 2.9, "RPBE+D4": 3.3, "spread": 1.1}, "perfect crystal": {"r²SCAN+rVV10": 9.1, "rev-vdW-DF2": 9.5, "RPBE+D4": 7.9, "spread": 1.6}}, "at_400_C": {"easiest direction": {"r²SCAN+rVV10": 7.2, "rev-vdW-DF2": 7.6, "RPBE+D4": 7.8, "spread": 0.6}, "perfect crystal": {"r²SCAN+rVV10": 11.1, "rev-vdW-DF2": 11.3, "RPBE+D4": 10.4, "spread": 0.9}}}}, "structures": {"of": "H as an interstitial, at the interface, relaxed in r²SCAN+rVV10", "cell_A": [[5.0979, 5.5565, 0.0], [-10.1958, 11.1131, 0.0], [0.3987, -1.5391, 21.9629]], "interface_at_z_A": 10.98, "symbols": "Ni Ni Si Si Ni Ni Si Si Ni Ni Si Si Ni Ni Si Si C C C C C C C C C C C C C C C C C C C C C C C C C C C C C C C C C C C C C C C C C C Ni Ni Si Si Ni Ni Si Si Ni Ni Si Si Ni Ni Si Si Ni Ni Si Si Ni Ni Si Si Ni Ni Si Si Ni Ni Si Si Ni Ni Si Si Ni Ni Si Si Ni Ni Si Si Ni Ni Si Si Ni Ni Si Si Ni Ni Si Si Ni Ni Si Si Ni Ni Si Si Ni Ni Si Si Ni Ni Si Si Ni Ni Si Si Ni Ni Si Si Ni Ni Si Si Ni Ni Si Si Ni Ni Si Si Ni Ni Si Si Ni Ni Si Si Ni Ni Si Si Ni Ni Si Si Ni Ni Si Si C C C C C C C C C C C C C C C C C C C C C C C C C C C C C C C C C C C C C C C C C C Ni Si H", "lowest_form_A": [[0.62, 7.2, 19.62], [3.17, 6.53, 19.61], [-0.2, 5.09, 19.54], [2.36, 3.11, 19.54], [-4.48, 7.21, 19.62], [-1.93, 6.53, 19.61], [-5.3, 5.1, 19.55], [-2.74, 3.09, 19.54], [-4.48, 12.77, 19.61], [-1.94, 12.1, 19.61], [-5.31, 10.66, 19.54], [-2.75, 8.65, 19.55], [0.63, 1.66, 19.6], [-7.03, 12.1, 19.61], [-0.19, -0.46, 19.53], [-7.85, 8.66, 19.53], [-3.02, 2.6, 16.07], [1.75, 6.74, 16.07], [2.8, 5.77, 16.07], [2.48, 4.36, 16.07], [3.53, 3.39, 16.07], [-6.99, 13.09, 16.07], [-1.08, 11.06, 16.11], [-1.4, 9.65, 16.11], [-0.35, 8.68, 16.1], [-0.68, 7.27, 16.09], [0.38, 6.3, 16.08], [0.05, 4.89, 16.07], [1.11, 3.92, 16.07], [0.78, 2.51, 16.07], [1.83, 1.54, 16.07], [-8.69, 11.24, 16.07], [-4.24, 13.97, 16.08], [-4.56, 12.56, 16.1], [-3.51, 11.59, 16.11], [-3.83, 10.18, 16.11], [-2.78, 9.21, 16.11], [-3.1, 7.8, 16.1], [-2.05, 6.83, 16.1], [-2.38, 5.42, 16.09], [-1.32, 4.45, 16.08], [-1.65, 3.04, 16.07], [-0.59, 2.06, 16.07], [-0.92, 0.66, 16.06], [0.14, -0.32, 16.07], [-5.29, 14.94, 16.07], [-5.94, 12.12, 16.08], [-6.26, 10.71, 16.09], [-5.21, 9.74, 16.11], [-5.53, 8.33, 16.11], [-4.48, 7.36, 16.11], [-4.8, 5.95, 16.1], [-3.75, 4.98, 16.09], [1.02, 9.12, 16.08], [-7.63, 10.27, 16.08], [-7.96, 8.86, 16.09], [-6.9, 7.89, 16.1], [-2.13, 12.03, 16.11], [-1.82, 4.42, 21.16], [0.73, 3.76, 21.16], [-0.93, 7.79, 21.15], [1.62, 5.94, 21.15], [-1.83, 9.98, 21.16], [-4.37, 3.76, 21.15], [-6.04, 7.8, 21.15], [-3.48, 5.94, 21.14], [-6.93, 9.99, 21.15], [-4.38, 9.33, 21.16], [-6.03, 13.36, 21.15], [-3.49, 11.51, 21.15], [3.28, 4.43, 21.16], [-9.47, 9.33, 21.15], [-0.93, 2.23, 21.15], [1.61, 0.41, 21.15], [0.25, 8.74, 0.87], [-2.3, 2.51, 0.88], [-0.61, 6.55, 0.85], [1.93, 4.72, 0.86], [-4.86, 8.76, 0.87], [-2.3, 8.06, 0.86], [-5.73, 6.56, 0.83], [-3.16, 4.69, 0.84], [-4.86, 14.33, 0.87], [-7.41, 8.08, 0.88], [-5.73, 12.14, 0.84], [-3.18, 10.25, 0.83], [0.25, 3.21, 0.89], [-7.41, 13.64, 0.88], [-0.61, 1.01, 0.86], [-8.28, 10.28, 0.85], [-2.22, 5.96, 2.51], [0.34, 5.29, 2.54], [-1.36, 9.34, 2.5], [1.21, 7.47, 2.53], [-2.23, 11.53, 2.49], [-4.77, 5.28, 2.5], [-6.47, 9.38, 2.5], [-3.91, 7.45, 2.49], [-7.32, 11.55, 2.52], [-4.78, 10.86, 2.5], [-6.45, 14.92, 2.53], [-3.92, 13.05, 2.51], [2.9, 5.98, 2.55], [-9.86, 10.87, 2.54], [-1.34, 3.78, 2.54], [1.19, 1.94, 2.55], [0.24, 8.74, 4.16], [-2.29, 2.51, 4.2], [-0.63, 6.56, 4.18], [1.95, 4.73, 4.23], [-4.87, 8.74, 4.13], [-2.33, 8.05, 4.14], [-5.74, 6.56, 4.14], [-3.17, 4.69, 4.17], [-4.86, 14.34, 4.19], [-7.42, 8.08, 4.13], [-5.73, 12.15, 4.17], [-3.19, 10.23, 4.13], [0.26, 3.21, 4.21], [-7.4, 13.66, 4.2], [-0.61, 1.0, 4.24], [-8.28, 10.3, 4.21], [-2.25, 5.97, 5.82], [0.33, 5.3, 5.83], [-1.4, 9.31, 5.8], [1.21, 7.51, 5.85], [-2.26, 11.51, 5.75], [-4.79, 5.26, 5.79], [-6.42, 9.36, 5.78], [-3.95, 7.46, 5.82], [-7.29, 11.57, 5.86], [-4.76, 10.86, 5.8], [3.77, 3.78, 5.93], [-3.9, 13.06, 5.84], [2.88, 6.0, 5.92], [-9.86, 10.89, 5.93], [-1.37, 3.79, 5.89], [1.23, 1.97, 5.9], [0.2, 8.79, 7.44], [-2.35, 2.62, 7.59], [-0.64, 6.61, 7.44], [1.9, 4.69, 7.56], [-4.88, 8.67, 7.53], [-2.39, 8.04, 7.44], [-5.87, 6.46, 7.4], [-3.26, 4.83, 7.6], [-4.8, 14.31, 7.53], [-7.39, 8.1, 7.37], [-5.65, 12.14, 7.5], [-3.2, 10.19, 7.42], [0.23, 3.22, 7.54], [2.83, 2.54, 7.62], [-0.63, 1.11, 7.58], [-8.19, 10.22, 7.48], [-2.13, 6.2, 9.12], [0.34, 5.37, 9.02], [-2.26, 10.74, 9.6], [1.08, 7.49, 9.2], [-6.33, 7.25, 9.52], [-5.08, 5.17, 9.03], [-6.41, 9.43, 9.22], [-4.07, 7.25, 9.16], [-7.23, 11.47, 9.04], [-4.61, 10.88, 9.08], [3.75, 4.04, 9.16], [-3.5, 12.96, 9.26], [2.85, 6.07, 9.02], [0.44, -0.24, 8.95], [-1.4, 4.02, 9.1], [1.26, 1.86, 9.22], [2.1, 8.06, 12.72], [0.73, 7.61, 12.74], [2.83, 5.68, 12.71], [1.46, 5.23, 12.72], [3.56, 3.3, 12.71], [2.19, 2.85, 12.73], [-1.05, 10.97, 12.78], [-2.42, 10.52, 12.78], [-0.32, 8.59, 12.76], [-1.7, 8.14, 12.77], [0.4, 6.2, 12.73], [-0.97, 5.76, 12.74], [1.13, 3.82, 12.73], [-0.24, 3.38, 12.73], [1.86, 1.44, 12.73], [0.49, 1.0, 12.72], [-4.2, 13.88, 12.72], [-5.58, 13.44, 12.7], [-3.48, 11.5, 12.77], [-4.85, 11.05, 12.75], [-2.75, 9.11, 12.78], [-4.12, 8.67, 12.77], [-2.02, 6.73, 12.75], [-3.4, 6.29, 12.76], [-1.29, 4.35, 12.73], [-2.67, 3.91, 12.73], [-0.56, 1.97, 12.72], [-1.94, 1.53, 12.71], [0.16, -0.41, 12.71], [3.89, 4.7, 12.71], [-5.9, 12.02, 12.72], [-7.28, 11.58, 12.72], [-5.18, 9.64, 12.76], [-6.55, 9.2, 12.75], [-4.45, 7.26, 12.78], [-5.82, 6.82, 12.78], [-3.72, 4.88, 12.75], [0.0, 10.0, 12.76], [-7.6, 10.17, 12.73], [-8.98, 9.73, 12.72], [-6.88, 7.79, 12.77], [-3.15, 12.91, 12.76], [-5.64, 13.17, 9.6], [-1.14, 8.51, 9.4], [0.99, 2.62, 10.47]], "top_of_the_easiest_route_A": [[0.62, 7.2, 19.62], [3.17, 6.53, 19.61], [-0.2, 5.09, 19.54], [2.36, 3.11, 19.54], [-4.48, 7.21, 19.62], [-1.93, 6.53, 19.61], [-5.3, 5.1, 19.55], [-2.74, 3.09, 19.54], [-4.48, 12.77, 19.61], [-1.94, 12.1, 19.61], [-5.31, 10.66, 19.54], [-2.75, 8.65, 19.55], [0.63, 1.66, 19.6], [-7.03, 12.1, 19.61], [-0.19, -0.46, 19.53], [-7.85, 8.66, 19.53], [-3.02, 2.6, 16.07], [1.75, 6.74, 16.07], [2.8, 5.77, 16.07], [2.48, 4.36, 16.07], [3.53, 3.39, 16.07], [-6.99, 13.09, 16.07], [-1.08, 11.06, 16.11], [-1.4, 9.65, 16.11], [-0.35, 8.68, 16.1], [-0.68, 7.27, 16.09], [0.38, 6.3, 16.08], [0.05, 4.89, 16.07], [1.11, 3.92, 16.07], [0.78, 2.51, 16.07], [1.83, 1.54, 16.07], [-8.69, 11.24, 16.07], [-4.24, 13.97, 16.08], [-4.56, 12.56, 16.1], [-3.51, 11.59, 16.11], [-3.83, 10.18, 16.11], [-2.78, 9.21, 16.11], [-3.1, 7.8, 16.1], [-2.05, 6.83, 16.1], [-2.38, 5.42, 16.09], [-1.32, 4.45, 16.08], [-1.65, 3.04, 16.07], [-0.59, 2.06, 16.07], [-0.92, 0.66, 16.06], [0.14, -0.32, 16.07], [-5.29, 14.94, 16.07], [-5.94, 12.12, 16.08], [-6.26, 10.71, 16.09], [-5.21, 9.74, 16.11], [-5.53, 8.33, 16.11], [-4.48, 7.36, 16.11], [-4.8, 5.95, 16.1], [-3.75, 4.98, 16.09], [1.02, 9.12, 16.08], [-7.63, 10.27, 16.08], [-7.96, 8.86, 16.09], [-6.9, 7.89, 16.1], [-2.13, 12.03, 16.11], [-1.82, 4.42, 21.16], [0.73, 3.76, 21.15], [-0.94, 7.79, 21.15], [1.62, 5.94, 21.15], [-1.83, 9.98, 21.16], [-4.37, 3.76, 21.15], [-6.04, 7.8, 21.15], [-3.48, 5.94, 21.14], [-6.93, 9.99, 21.15], [-4.38, 9.33, 21.15], [-6.04, 13.36, 21.15], [-3.49, 11.51, 21.14], [3.28, 4.43, 21.16], [-9.47, 9.33, 21.15], [-0.93, 2.23, 21.15], [1.61, 0.4, 21.15], [0.25, 8.75, 0.87], [-2.3, 2.51, 0.88], [-0.62, 6.55, 0.85], [1.93, 4.72, 0.85], [-4.86, 8.76, 0.86], [-2.3, 8.06, 0.87], [-5.73, 6.56, 0.83], [-3.17, 4.69, 0.84], [-4.86, 14.32, 0.87], [-7.41, 8.07, 0.88], [-5.73, 12.13, 0.84], [-3.18, 10.25, 0.83], [0.25, 3.2, 0.88], [-7.41, 13.64, 0.88], [-0.61, 1.01, 0.85], [-8.28, 10.28, 0.85], [-2.22, 5.96, 2.52], [0.34, 5.29, 2.53], [-1.36, 9.34, 2.5], [1.2, 7.47, 2.52], [-2.23, 11.53, 2.5], [-4.77, 5.28, 2.5], [-6.46, 9.37, 2.5], [-3.91, 7.46, 2.49], [-7.32, 11.55, 2.53], [-4.78, 10.86, 2.5], [-6.45, 14.92, 2.52], [-3.92, 13.04, 2.51], [2.89, 5.98, 2.53], [-9.86, 10.87, 2.53], [-1.34, 3.78, 2.53], [1.19, 1.94, 2.54], [0.24, 8.74, 4.16], [-2.3, 2.51, 4.19], [-0.63, 6.56, 4.18], [1.94, 4.71, 4.2], [-4.87, 8.74, 4.14], [-2.33, 8.05, 4.14], [-5.74, 6.56, 4.15], [-3.17, 4.69, 4.17], [-4.86, 14.33, 4.17], [-7.42, 8.09, 4.14], [-5.72, 12.14, 4.17], [-3.19, 10.24, 4.14], [0.25, 3.2, 4.22], [-7.4, 13.65, 4.19], [-0.61, 1.01, 4.22], [-8.28, 10.29, 4.21], [-2.25, 5.96, 5.82], [0.33, 5.29, 5.84], [-1.4, 9.32, 5.81], [1.21, 7.5, 5.85], [-2.26, 11.52, 5.76], [-4.79, 5.26, 5.8], [-6.43, 9.37, 5.8], [-3.95, 7.46, 5.82], [-7.3, 11.57, 5.85], [-4.77, 10.86, 5.82], [3.77, 3.78, 5.9], [-3.9, 13.07, 5.84], [2.88, 6.0, 5.86], [-9.87, 10.88, 5.89], [-1.37, 3.79, 5.89], [1.22, 1.96, 5.92], [0.2, 8.78, 7.43], [-2.35, 2.61, 7.58], [-0.64, 6.6, 7.44], [1.94, 4.72, 7.54], [-4.88, 8.68, 7.54], [-2.38, 8.04, 7.44], [-5.88, 6.47, 7.4], [-3.24, 4.81, 7.59], [-4.8, 14.31, 7.5], [-7.39, 8.13, 7.38], [-5.67, 12.13, 7.51], [-3.18, 10.2, 7.44], [0.24, 3.19, 7.58], [2.83, 2.55, 7.61], [-0.7, 1.04, 7.56], [-8.23, 10.26, 7.51], [-2.12, 6.17, 9.12], [0.34, 5.34, 8.99], [-2.23, 10.76, 9.6], [1.04, 7.49, 9.2], [-6.3, 7.28, 9.51], [-5.05, 5.18, 9.02], [-6.41, 9.46, 9.2], [-4.03, 7.26, 9.15], [-7.25, 11.5, 9.07], [-4.59, 10.9, 9.09], [3.59, 4.0, 9.31], [-3.46, 12.99, 9.28], [2.82, 6.1, 9.1], [0.35, -0.29, 9.02], [-1.4, 3.97, 9.13], [1.19, 1.79, 9.13], [2.1, 8.06, 12.73], [0.72, 7.62, 12.74], [2.83, 5.68, 12.74], [1.45, 5.24, 12.74], [3.56, 3.3, 12.75], [2.18, 2.85, 12.74], [-1.05, 10.97, 12.78], [-2.43, 10.53, 12.78], [-0.33, 8.59, 12.76], [-1.7, 8.14, 12.77], [0.4, 6.21, 12.74], [-0.98, 5.76, 12.74], [1.13, 3.82, 12.74], [-0.25, 3.38, 12.73], [1.86, 1.44, 12.73], [0.48, 1.0, 12.72], [-4.21, 13.88, 12.74], [-5.59, 13.44, 12.73], [-3.48, 11.5, 12.77], [-4.86, 11.06, 12.75], [-2.76, 9.12, 12.78], [-4.13, 8.67, 12.77], [-2.03, 6.73, 12.75], [-3.4, 6.29, 12.76], [-1.3, 4.35, 12.73], [-2.67, 3.91, 12.73], [-0.57, 1.97, 12.72], [-1.94, 1.53, 12.73], [0.16, -0.41, 12.73], [3.88, 4.71, 12.74], [-5.91, 12.03, 12.73], [-7.29, 11.58, 12.73], [-5.18, 9.65, 12.76], [-6.56, 9.2, 12.75], [-4.45, 7.26, 12.77], [-5.83, 6.82, 12.78], [-3.73, 4.88, 12.75], [-0.0, 10.0, 12.76], [-7.61, 10.18, 12.74], [-8.98, 9.73, 12.73], [-6.88, 7.8, 12.77], [-3.16, 12.91, 12.76], [-5.59, 13.19, 9.56], [-1.16, 8.53, 9.4], [2.62, 4.28, 10.46]]}, "run_times": ["r²SCAN+rVV10 stresses of the perfect crystal, for its lattice, in the DFT code (8 atoms): 113 s on 16 vCPUs (AMD EPYC).", "search for forms and paths on the learned potential PET-MAD (215 atoms): 5,830 s on 16 vCPUs (Intel Xeon).", "r²SCAN+rVV10 relaxations of forms, paths and saddles in the DFT code, 11 runs (215 atoms): 31 to 121 s each on one H100.", "force constants on the learned potential PET-MAD, from which DFT's optimiser starts, 6 runs (215 atoms): 113 to 319 s each on 8 vCPUs (AMD EPYC, Intel Xeon).", "search for forms and paths on the learned potential PET-MAD, 10 runs (97 to 215 atoms): 2 to 1,188 s each on 8 vCPUs (AMD EPYC, Intel Xeon).", "r²SCAN+rVV10 single point, with a search for lower electronic states, in the DFT code, 12 runs (214 to 215 atoms): 46 to 71 s each on one H100.", "rev-vdW-DF2 stresses of the perfect crystal, for its lattice, in the DFT code (8 atoms): 86 s on 16 vCPUs (AMD EPYC).", "rev-vdW-DF2 single point, with a search for lower electronic states, in the DFT code, 5 runs (214 to 215 atoms): 25 to 30 s each on one H100.", "RPBE+D4 stresses of the perfect crystal, for its lattice, in the DFT code (8 atoms): 76 s on 16 vCPUs (AMD EPYC).", "RPBE+D4 single point, with a search for lower electronic states, in the DFT code, 5 runs (214 to 215 atoms): 25 to 28 s each on one H100.", "r²SCAN+rVV10 relaxations of forms, paths and saddles in the DFT code, 3 runs (97 atoms): 325 to 634 s each on 8 vCPUs (AMD EPYC 9755).", "r²SCAN+rVV10 single point, with a search for lower electronic states, in the DFT code, 3 runs (96 to 97 atoms): 524 to 644 s each on 8 vCPUs (AMD EPYC 9755, Intel Xeon).", "rev-vdW-DF2 single point, with a search for lower electronic states, in the DFT code, 3 runs (96 to 97 atoms): 382 to 650 s each on 8 vCPUs (AMD EPYC 9755).", "RPBE+D4 single point, with a search for lower electronic states, in the DFT code, 3 runs (96 to 97 atoms): 268 to 376 s each on 8 vCPUs (AMD EPYC 9755)."]}